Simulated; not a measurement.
{"subject": "Diffusion of O as an interstitial along the coincidence interface of tetragonal WSi2(110) with Si-terminated 3C-SiC(111)", "series": ["Interstitials diffusing along the coincidence interface of tetragonal WSi2(110) with Si-terminated 3C-SiC(111), in which the moving element changes", "Diffusion of O as an interstitial along interfaces of WSi2 (C11b), in which the liner or cap changes"], "method": "Plane-wave PAW r²SCAN, at a cutoff of 540 eV, with no spin–orbit coupling, zero-point energy, tunnelling or entropy. The periodic cell has 144 sites and one defect, 9.0 Å from its images. Its size is fixed, as are the atoms at its second interface, 13.6 Å away through the WSi2 and 10.5 Å on the other side. The perfect crystal's cell has 81 sites, and meshes that are about as dense. The perfect crystal's lowest form was also relaxed in r²SCAN in a cell of 432 sites. That changes its lowest energy by -0.09 eV in r²SCAN, -0.08 eV in PBEsol and -0.08 eV in RPBE, and the segregation energies count from there. The perfect crystal's barriers are still the smaller cell's. A learned potential proposed the defect's forms and the hops between them, some of several atoms at once, from 4.5 Å into the WSi2, where heights are negative, to 1.0 Å beyond the interface. The guest wasn't tried on the sites of the SiC or inside that, where it may lie lower. An optimiser of ours then relaxed on r²SCAN's forces the forms that might be lowest, and the forms and saddles of the lowest routes, aiming at 0.03 eV/Å, on 6 k-points and with a Gaussian smearing of 0.25 eV. Those runs had no spin. Hops in which atoms pass from site to site in a ring round the cell, or that take an antisite about half its width from the rest of the defect, were left out. Each relaxed hop was traced from end to end, in steps that move no atom by more than about 1 Å, so a short one may have no points but its ends and its top. No frequencies were calculated. Each energy is a single point on 35 k-points, with a search for lower electronic states, extrapolated from a smearing of 0.15 eV. There the program solves a few k-points and interpolates to the rest, and the search's trials take a coarser mesh. The other methods are such single points on r²SCAN's deciding structures, on 35 k-points, scaled to their own volume of WSi2: PBEsol (510 eV, lengths × 0.9988) and RPBE (510 eV, lengths × 1.011). Lengths, charges and moments are r²SCAN's. A route is a chain of hops that carries O on without end, at least partly along the named direction, and its migration barrier is its highest point over that defect's lowest form. Each migration barrier counts from the lowest state in its own cell, so where the interface binds the mover it can have a higher one than the crystal and still carry more.", "known_errors": "In random cases without a gap, a second search, twice as hard and on another potential, changed the easiest direction's value by 0.03 eV on average (2% of the mean value), and by over 0.1 eV in 4 of 32, and the other direction's by 0.02 eV on average (1% of the mean value), and by over 0.1 eV in 3 of 32. In tests, mostly of metals' grain boundaries, a new search in a cell of about twice the area changed the easiest direction's value by 0.15 eV on average (8% of the mean value), and by over 0.1 eV in 7 of 12, and the other direction's by 0.13 eV on average (6% of the mean value), and by over 0.1 eV in 3 of 11. One ordered boundary or interface at 0 K isn't a real one, which is more disordered and has many routes. In MoSi2 and WSi2 a defect's energy can converge slowly with the cell's size. So a weak binding's sign may differ at a lower coverage. ", "lab_check": "This sort missed its lab check, of activation energies along wires' interfaces. Differences between liners or caps were off by 0.39 eV, or 128% of their measured size. Real liners and caps are often amorphous, and ours are crystals.", "clean_interface": {"method": "r²SCAN", "surface_cells_of_wire_and_partner": [4, 9], "angle_between_their_shortest_lattice_vectors_deg": 0.2, "wire_strain_percent": 0, "partner_principal_strains_percent": [-1.7, -2.5], "wire_thickness_A": 13.6, "partner_thickness_A": 10.5, "wire_atoms_in_a_full_layer": 12, "wire_atoms_added_at_the_interface": 0, "wires_outer_layers": [{"atoms": 12, "spacing_from_the_partners_first_layer_A": 2.44}], "pairs_across_the_interface": {"Si-C": {"shortest_A": 3.12}, "Si-Si": {"shortest_A": 2.34, "within_2.66_A": {"pairs_per_nm2": 2.8, "mean_A": 2.35}}, "W-C": {"shortest_A": 3.35}, "W-Si": {"shortest_A": 2.52, "within_3.28_A": {"pairs_per_nm2": 9.9, "mean_A": 2.79}}}, "work_of_separation_J_m2": 3.45, "work_of_parting_one_layer_within_the_wire_J_m2": 3.96, "found_by": "learned potentials' searches over translations and the number of the wire's formula units, with the lowest forms relaxed in r²SCAN. The orientation and termination were chosen, and the interface was kept sharp."}, "in_the_perfect_crystal": [{"defect": "O as an interstitial", "searched": {"PET-MAD": {"starts": 30, "forms": 4, "paths": 69}, "r²SCAN": {"forms": 2, "paths": 3}}, "forms": [{"form": "A", "O": {"neighbours_A": {"Si": [1.8, 1.8], "W": [2.04, 2.04]}, "next_atom_beyond_those_A": 2.54, "Voronoi_volume_A3": 8.8, "Bader_charge_e": -1.68}, "over_the_lowest_form_eV": {"r²SCAN": 0.0}}, {"form": "B", "O": {"neighbours_A": {"Si": [1.6, 1.73], "W": [1.98]}, "next_atom_beyond_those_A": 2.5, "Voronoi_volume_A3": 9.4, "Bader_charge_e": -1.73}, "over_the_lowest_form_eV": {"r²SCAN": 0.15}}], "main_hops": [{"hop": 1, "between_forms": ["B", "B"], "atoms_that_move_A": [["O", 0.94]], "O_at_the_top": {"neighbours_A": {"Si": [1.62, 1.93, 1.94], "W": [1.99]}, "next_atom_beyond_those_A": 2.79, "Voronoi_volume_A3": 9.1, "Bader_charge_e": -1.75}, "top_over_its_two_ends_eV": {"r²SCAN": [0.08, 0.08]}, "top_over_the_lowest_form_eV": {"r²SCAN": 0.23}}, {"hop": 2, "between_forms": ["B", "A"], "atoms_that_move_A": [["O", 1.44]], "O_at_the_top": {"neighbours_A": {"Si": [1.7, 1.85, 2.16], "W": [2.01]}, "next_atom_beyond_those_A": 2.52, "Voronoi_volume_A3": 9.2, "Bader_charge_e": -1.7}, "top_over_its_two_ends_eV": {"r²SCAN": [0.8, 0.95]}, "top_over_the_lowest_form_eV": {"r²SCAN": 0.95}}], "lowest_route_in_any_direction": {"hops_in_a_repeat": 3, "repeat_A": 3.21, "highest_hop": 2, "migration_barrier_eV": {"r²SCAN": 0.95, "PBEsol": 0.96, "RPBE": 0.88}}}], "at_the_interface": [{"defect": "O as an interstitial", "searched": {"PET-MAD": {"starts": 186, "forms": 69, "paths": 177}, "r²SCAN": {"forms": 5, "paths": 7, "further_tops_looked_at": 21}}, "forms": [{"form": "A", "O": {"height_A": -0.06, "neighbours_A": {"Si": [1.66, 1.66]}, "next_atom_beyond_those_A": 2.2, "Voronoi_volume_A3": 11.0, "Bader_charge_e": -1.69}, "over_the_lowest_form_eV": {"r²SCAN": 0.0}}, {"form": "B", "O": {"height_A": -0.13, "neighbours_A": {"Si": [1.67, 1.74]}, "next_atom_beyond_those_A": 2.1, "Voronoi_volume_A3": 10.7, "Bader_charge_e": -1.67, "moment_muB": 0.01}, "over_the_lowest_form_eV": {"r²SCAN": 0.52}}], "main_hops": [{"hop": 1, "between_forms": ["A", "A"], "atoms_that_move_A": [["O", 0.97]], "O_at_the_top": {"height_A": -0.07, "neighbours_A": {"Si": [1.64, 1.67]}, "next_atom_beyond_those_A": 2.59, "Voronoi_volume_A3": 11.5, "Bader_charge_e": -1.66}, "top_over_its_two_ends_eV": {"r²SCAN": [0.73, 0.73]}, "top_over_the_lowest_form_eV": {"r²SCAN": 0.73}}, {"hop": 2, "between_forms": ["B", "B"], "atoms_that_move_A": [["O", 2.44]], "O_at_the_top": {"height_A": 0.04, "neighbours_A": {"Si": [1.69, 1.99, 2.01]}, "next_atom_beyond_those_A": 2.22, "Voronoi_volume_A3": 9.3, "Bader_charge_e": -1.66}, "top_over_its_two_ends_eV": {"r²SCAN": [1.7, 1.7]}, "top_over_the_lowest_form_eV": {"r²SCAN": 2.22}}, {"hop": 3, "between_forms": ["B", "A"], "atoms_that_move_A": [["O", 2.84]], "O_at_the_top": {"height_A": 0.04, "neighbours_A": {"Si": [1.83, 1.94, 2.06, 2.38], "W": [2.17], "C": [2.39]}, "next_atom_beyond_those_A": 2.68, "Voronoi_volume_A3": 9.8, "Bader_charge_e": -1.65}, "top_over_its_two_ends_eV": {"r²SCAN": [1.73, 2.25]}, "top_over_the_lowest_form_eV": {"r²SCAN": 2.25}}], "lowest_route_along_[-111]": {"hops_in_a_repeat": 4, "repeat_A": {"[-111]": 4.57, "the normal to [-111]": 7.85}, "highest_hop": 3, "migration_barrier_eV": {"r²SCAN": 2.25, "PBEsol": 1.9, "RPBE": 1.97}}, "lowest_route_along_the_normal_to_[-111]": {"hops_in_a_repeat": 4, "repeat_A": {"[-111]": 4.57, "the normal to [-111]": 7.85}, "highest_hop": 3, "migration_barrier_eV": {"r²SCAN": 2.25, "PBEsol": 1.9, "RPBE": 1.97}}}], "result": {"in the perfect crystal": {"migration_barrier_eV": {"r²SCAN": 0.95, "PBEsol": 0.96, "RPBE": 0.88}}, "along [-111]": {"migration_barrier_eV": {"r²SCAN": 2.25, "PBEsol": 1.9, "RPBE": 1.97}}, "along the normal to [-111]": {"migration_barrier_eV": {"r²SCAN": 2.25, "PBEsol": 1.9, "RPBE": 1.97}}, "segregation_energy_eV_negative_if_bound": {"r²SCAN": -4.72, "PBEsol": -4.14, "RPBE": -4.09}, "easiest_top_over_the_lowest_state_in_the_perfect_crystal_eV": {"r²SCAN": -2.47, "PBEsol": -2.24, "RPBE": -2.11}, "easiest_direction_less_the_perfect_crystal_eV": {"r²SCAN": 1.3, "PBEsol": 0.94, "RPBE": 1.1}, "agreement": "The methods agree on the sign. In r²SCAN, PBEsol and RPBE the migration barrier is higher along the interface. They span 0.36 eV, or 28% of the largest.", "with_the_segregation_energy_counted": {"about": "That difference plus the segregation energy is the change in the activation energy of the flux that this defect carries, while it's dilute and in equilibrium with the perfect crystal. A strongly bound one soon fills its sites, and then gains less. Another defect may carry more.", "easiest_direction_less_the_perfect_crystal_eV": {"r²SCAN": -3.42, "PBEsol": -3.2, "RPBE": -2.99}, "agreement": "The methods agree on the sign. In r²SCAN, PBEsol and RPBE that flux has a lower activation energy along the interface. They span 0.43 eV, or 13% of the largest."}, "log10_rates": {"about": "The common logarithm of (kT/h) exp(−E/kT), per second, with that migration barrier as E. The prefactor is assumed, and entropies and correlation are left out, so it may be off by a few powers of ten. It's for a defect that is already there.", "at_100_C": {"easiest direction": {"r²SCAN": -17.5, "PBEsol": -12.8, "RPBE": -13.7, "spread": 4.7}, "perfect crystal": {"r²SCAN": 0.1, "PBEsol": -0.1, "RPBE": 1.0, "spread": 1.1}}, "at_400_C": {"easiest direction": {"r²SCAN": -3.7, "PBEsol": -1.1, "RPBE": -1.6, "spread": 2.6}, "perfect crystal": {"r²SCAN": 6.0, "PBEsol": 6.0, "RPBE": 6.6, "spread": 0.6}}}}, "structures": {"of": "O as an interstitial, at the interface, relaxed in r²SCAN", "cell_A": [[9.0288, 0.0, 0.0], [4.4595, 7.8506, 0.0], [-0.4558, -0.2653, 24.1476]], "interface_at_z_A": 12.07, "symbols": "W Si Si W Si Si W Si Si W Si Si Si Si Si Si Si Si Si Si Si C C C C C C C C C W Si Si W Si Si W Si Si W Si Si W Si Si W Si Si W Si Si W Si Si W Si Si W Si Si W Si Si W Si Si W Si Si W Si Si W Si Si W Si Si W Si Si W Si Si W Si Si W Si Si Si Si Si Si Si Si Si Si Si C C C C C C C C C Si Si Si Si Si Si Si Si Si C C C C C C C C C Si Si Si Si Si Si Si Si Si C C C C C C C C C O", "lowest_form_A": [[4.33, 6.92, 23.63], [2.11, 0.34, 23.69], [8.91, 1.68, 23.25], [8.86, 6.91, 23.81], [6.67, 0.38, 23.74], [4.36, 1.64, 23.59], [2.11, 2.98, 23.67], [4.37, 4.3, 23.32], [11.08, 5.6, 23.59], [6.63, 2.96, 23.63], [8.84, 4.28, 23.69], [6.62, 5.6, 23.7], [4.47, 2.59, 20.88], [2.95, -0.04, 21.0], [5.92, 5.2, 20.88], [1.47, 2.6, 20.88], [-0.06, -0.04, 20.83], [2.94, 5.22, 20.88], [7.45, 2.58, 20.83], [5.97, -0.03, 20.99], [8.93, 5.2, 21.0], [2.96, 1.75, 21.63], [5.84, 6.93, 21.57], [4.42, 4.32, 21.44], [8.98, 1.72, 21.37], [11.99, 6.95, 21.57], [10.49, 4.32, 21.63], [5.99, 1.76, 21.57], [8.92, 6.94, 21.58], [7.39, 4.27, 21.57], [5.94, 5.17, 1.78], [8.19, 6.48, 1.8], [5.9, 7.8, 1.74], [10.46, 5.18, 1.79], [3.69, 6.48, 1.72], [10.45, 7.8, 1.8], [3.71, 1.25, 1.8], [5.96, 2.58, 1.72], [3.68, 3.86, 1.68], [8.23, 1.25, 1.8], [1.46, 2.57, 1.68], [8.2, 3.84, 1.74], [7.09, 3.19, 4.03], [9.35, 4.5, 4.01], [7.06, 5.8, 4.01], [2.58, 3.19, 4.02], [4.83, 4.5, 4.0], [11.58, 5.8, 4.02], [9.32, 7.11, 4.05], [7.12, 0.58, 4.01], [4.84, 1.88, 4.01], [4.8, 7.11, 4.03], [2.6, 0.57, 4.01], [9.35, 1.88, 4.02], [8.23, 1.2, 6.27], [1.46, 2.51, 6.28], [8.22, 3.82, 6.28], [3.72, 1.2, 6.29], [5.98, 2.51, 6.27], [3.69, 3.81, 6.26], [10.47, 5.12, 6.29], [3.69, 6.44, 6.29], [5.99, -0.12, 6.3], [5.95, 5.12, 6.27], [8.22, 6.44, 6.3], [1.46, -0.12, 6.28], [4.81, 7.07, 8.51], [2.62, 0.51, 8.56], [9.32, 1.82, 8.52], [9.34, 7.06, 8.57], [7.12, 0.52, 8.61], [4.86, 1.82, 8.56], [2.57, 3.13, 8.54], [4.82, 4.45, 8.5], [11.58, 5.74, 8.61], [7.1, 3.14, 8.49], [9.36, 4.44, 8.58], [7.09, 5.77, 8.52], [5.96, 5.11, 10.62], [8.2, 6.38, 10.85], [1.48, -0.22, 10.82], [10.51, 5.05, 10.9], [3.72, 6.37, 10.84], [6.02, -0.18, 11.03], [3.75, 1.15, 10.81], [5.99, 2.5, 10.8], [3.79, 3.78, 10.74], [8.25, 1.16, 10.76], [1.51, 2.18, 10.66], [8.13, 3.79, 10.73], [9.03, 5.32, 13.35], [7.51, 2.6, 13.26], [5.99, 0.03, 13.36], [5.95, 5.26, 13.15], [4.4, 2.57, 13.25], [3.03, 0.12, 13.28], [2.86, 5.3, 13.32], [1.45, 2.74, 13.63], [-0.07, 0.1, 13.26], [7.48, 4.39, 13.86], [5.96, 1.78, 13.92], [8.94, 7.04, 14.01], [4.42, 4.37, 13.83], [2.94, 1.8, 14.08], [5.94, 7.03, 13.84], [10.46, 4.46, 14.17], [8.99, 1.8, 14.04], [11.97, 7.03, 13.98], [8.94, 7.01, 15.88], [7.47, 4.38, 15.8], [5.96, 1.77, 15.83], [5.94, 7.01, 15.78], [4.43, 4.37, 15.77], [2.96, 1.77, 15.93], [11.95, 7.0, 15.86], [10.47, 4.42, 15.98], [8.97, 1.77, 15.92], [7.44, 6.12, 16.47], [5.95, 3.52, 16.43], [4.47, 0.89, 16.53], [4.44, 6.11, 16.43], [2.96, 3.52, 16.52], [1.46, 0.88, 16.51], [10.44, 6.16, 16.57], [8.95, 3.52, 16.53], [7.46, 0.89, 16.49], [4.47, 0.86, 18.42], [7.44, 6.1, 18.39], [5.95, 3.49, 18.33], [1.46, 0.86, 18.39], [4.43, 6.1, 18.33], [2.96, 3.5, 18.39], [7.46, 0.86, 18.37], [10.43, 6.12, 18.44], [8.96, 3.49, 18.4], [2.95, -0.01, 19.07], [5.93, 5.22, 18.99], [4.46, 2.6, 19.0], [-0.06, -0.02, 18.96], [2.92, 5.24, 19.01], [1.46, 2.62, 19.0], [5.98, 0.01, 19.09], [8.94, 5.22, 19.08], [7.44, 2.61, 18.96], [10.47, 3.15, 12.01]], "top_of_the_easiest_route_A": [[4.33, 6.92, 23.63], [2.11, 0.34, 23.69], [8.91, 1.68, 23.25], [8.86, 6.91, 23.81], [6.67, 0.38, 23.74], [4.36, 1.64, 23.59], [2.11, 2.98, 23.67], [4.37, 4.3, 23.32], [11.08, 5.6, 23.59], [6.63, 2.96, 23.63], [8.84, 4.28, 23.69], [6.62, 5.6, 23.7], [4.47, 2.59, 20.88], [2.95, -0.04, 21.0], [5.92, 5.2, 20.88], [1.47, 2.6, 20.88], [-0.06, -0.04, 20.83], [2.94, 5.22, 20.88], [7.45, 2.58, 20.83], [5.97, -0.03, 20.99], [8.93, 5.2, 21.0], [2.96, 1.75, 21.63], [5.84, 6.93, 21.57], [4.42, 4.32, 21.44], [8.98, 1.72, 21.37], [11.99, 6.95, 21.57], [10.49, 4.32, 21.63], [5.99, 1.76, 21.57], [8.92, 6.94, 21.58], [7.39, 4.27, 21.57], [5.91, 5.23, 1.78], [8.16, 6.54, 1.8], [5.87, 7.86, 1.74], [10.43, 5.24, 1.79], [3.67, 6.54, 1.72], [10.42, 7.86, 1.8], [3.69, 1.31, 1.79], [5.94, 2.64, 1.71], [3.66, 3.92, 1.68], [8.21, 1.31, 1.8], [1.43, 2.62, 1.68], [8.18, 3.9, 1.74], [7.04, 3.3, 4.02], [9.3, 4.61, 4.01], [7.01, 5.91, 4.01], [2.53, 3.3, 4.02], [4.78, 4.61, 4.0], [11.53, 5.91, 4.01], [9.27, 7.23, 4.05], [7.07, 0.69, 4.01], [4.79, 1.99, 4.01], [4.76, 7.22, 4.02], [2.55, 0.69, 4.01], [9.31, 1.99, 4.01], [8.16, 1.36, 6.26], [1.4, 2.68, 6.26], [8.14, 3.98, 6.27], [3.66, 1.36, 6.28], [5.91, 2.67, 6.28], [3.63, 3.97, 6.26], [10.4, 5.29, 6.28], [3.62, 6.6, 6.28], [5.92, 0.05, 6.3], [5.88, 5.29, 6.26], [8.14, 6.61, 6.3], [1.4, 0.05, 6.28], [4.71, 7.28, 8.51], [2.52, 0.73, 8.6], [9.25, 2.02, 8.49], [9.25, 7.28, 8.58], [7.03, 0.74, 8.6], [4.76, 2.04, 8.57], [2.49, 3.34, 8.51], [4.74, 4.65, 8.51], [11.5, 5.96, 8.58], [7.0, 3.36, 8.49], [9.26, 4.67, 8.55], [7.0, 5.98, 8.54], [5.86, 5.34, 10.64], [8.08, 6.67, 10.87], [1.32, 0.1, 10.8], [10.4, 5.28, 10.84], [3.64, 6.63, 10.84], [5.92, 0.12, 11.01], [3.7, 1.42, 10.83], [5.88, 2.74, 10.79], [3.61, 4.0, 10.79], [8.13, 1.45, 10.73], [1.18, 2.86, 10.62], [8.06, 4.06, 10.78], [9.09, 5.16, 13.27], [7.55, 2.48, 13.24], [5.99, -0.06, 13.36], [5.97, 5.17, 13.17], [4.48, 2.48, 13.3], [3.05, -0.02, 13.39], [2.86, 5.13, 13.25], [1.54, 2.39, 13.57], [-0.07, -0.07, 13.31], [7.51, 4.28, 13.84], [6.02, 1.68, 13.97], [8.99, 6.88, 14.0], [4.45, 4.29, 13.84], [3.08, 1.66, 14.19], [5.96, 6.92, 13.9], [10.5, 4.19, 14.02], [9.01, 1.63, 14.05], [11.95, 6.87, 13.95], [8.97, 6.9, 15.88], [7.49, 4.3, 15.78], [6.0, 1.68, 15.85], [5.96, 6.92, 15.82], [4.46, 4.3, 15.77], [3.03, 1.68, 16.0], [11.96, 6.9, 15.85], [10.49, 4.27, 15.9], [9.0, 1.67, 15.92], [7.46, 6.03, 16.48], [5.97, 3.44, 16.43], [4.53, 0.78, 16.56], [4.45, 6.03, 16.44], [2.99, 3.44, 16.53], [1.49, 0.8, 16.53], [10.47, 6.03, 16.51], [8.97, 3.42, 16.51], [7.48, 0.79, 16.49], [4.49, 0.8, 18.44], [7.45, 6.05, 18.4], [5.96, 3.44, 18.33], [1.47, 0.82, 18.4], [4.44, 6.05, 18.34], [2.97, 3.45, 18.39], [7.47, 0.81, 18.37], [10.45, 6.06, 18.41], [8.97, 3.44, 18.39], [2.96, -0.05, 19.08], [5.94, 5.18, 18.99], [4.47, 2.56, 19.0], [-0.04, -0.06, 18.97], [2.93, 5.2, 19.01], [1.47, 2.58, 19.0], [6.0, -0.06, 19.08], [8.95, 5.17, 19.07], [7.46, 2.56, 18.96], [1.97, 1.19, 12.12]]}, "run_times": ["search for forms and paths on the learned potential PET-MAD (145 atoms): 2,009 s on 16 vCPUs (AMD EPYC).", "r²SCAN relaxations of forms, paths and saddles in the DFT code, 31 runs (82 to 145 atoms): 125 to 2,421 s each on 8 vCPUs (AMD EPYC, Intel Xeon).", "search for forms and paths on the learned potential PET-MAD, 16 runs (82 to 145 atoms): 3 to 1,664 s each on 8 vCPUs (AMD EPYC, Intel Xeon).", "r²SCAN single point, with a search for lower electronic states, in the DFT code, 8 runs (144 to 433 atoms): 34 to 78 s each on one H100.", "PBEsol stresses of the perfect crystal, for its lattice, in the DFT code (3 atoms): 22 s on 16 vCPUs (AMD EPYC).", "PBEsol single point, with a search for lower electronic states, in the DFT code, 5 runs (145 to 433 atoms): 19 to 41 s each on one H100.", "RPBE stresses of the perfect crystal, for its lattice, in the DFT code (3 atoms): 25 s on 16 vCPUs (AMD EPYC).", "RPBE single point, with a search for lower electronic states, in the DFT code, 5 runs (145 to 433 atoms): 23 to 44 s each on one H100.", "PBEsol single point, with a search for lower electronic states, in the DFT code (144 atoms): 357 s on 16 vCPUs (Intel Xeon).", "RPBE single point, with a search for lower electronic states, in the DFT code (144 atoms): 212 s on 16 vCPUs (AMD EPYC).", "r²SCAN single point, with a search for lower electronic states, in the DFT code, 6 runs (81 to 82 atoms): 323 to 1,905 s each on 8 vCPUs (AMD EPYC, Intel Xeon).", "PBEsol single point, with a search for lower electronic states, in the DFT code, 4 runs (81 to 82 atoms): 160 to 229 s each on 8 vCPUs (AMD EPYC, Intel Xeon).", "RPBE single point, with a search for lower electronic states, in the DFT code, 4 runs (81 to 82 atoms): 122 to 533 s each on 8 vCPUs (AMD EPYC, Intel Xeon).", "r²SCAN relaxation (82 atoms): 77 s on 8 vCPUs (AMD EPYC).", "r²SCAN relaxation (433 atoms): 20 s on one H100."]}